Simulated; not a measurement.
{"material": "P4₂/n Zr₃Ge(110) on Pnma GdScO₃(100)", "family": "metals on semiconductors and insulators", "design": {"substrate": "GdScO3", "film": "Zr3Ge", "fit": 1}, "method": "One abrupt interface between two stoichiometric slabs in vacuum, at 0 K, with the film strained to the substrate. Indices are on the axes of each space group's standard setting. Each crystal was relaxed beforehand in r²SCAN+rVV10 in VASP. The learned potential PET-MAD ranked its faces and endings, and with D3 chose the arrangement, and but for magnetic metals and some other magnets set the film's thinning and inner displacements and each slab's far face, which DFT holds as they are. r²SCAN+rVV10 in our DFT code (PAW, 480 eV, dipole correction) relaxed up to 6 Å on each side of the interface, and the same atoms of each slab alone, for up to three pairs of endings. The values are those of the pair with the highest work of separation less the cost of its two cuts, which is the potential's less what the bare slabs gain in DFT. Band edges are those of the unstrained bulk crystals in HSE06, plus any spin–orbit shift from r²SCAN in VASP, lined up by the atoms' potentials in each slab's middle, and followed to the interface along any field there.", "check_against_measurements": {"summary": "The barriers were compared with published measurements on 249 pairs, whatever face was measured and with a pair's two barriers related by its measured gap, and were 0.45 eV off for electrons and 0.53 for holes (root mean square), with the largest misses on wide gaps. Their differences between two substrates under one metal beat predicting none, though for electrons only narrowly without the gaps of over 5 eV, but those between two metals on one substrate didn't: they were 0.44 eV off against 0.38, though 70% of those measured at 0.2 eV or more had the right sign. The works were compared with those of 62 pairs, mostly from liquid drops on ceramics or glass and then raised by 28% (the median by which the solid metals' calculated surface energies exceed their liquids' measured surface tensions), and were 0.76 J/m² too high on average, most of all on nitrides, SiC and diamond, and their differences were worse than predicting none (1.04 against 0.54 J/m²). The dipole is unchecked. Where two metals' barriers were calculated to differ by 0.65 eV or more, the measured difference was typically a third of that, so a ranking of metals is the calculation's, and may not hold in real contacts. The 25 electron barriers that were calculated at 0.6 eV or less, with 1.5 eV or more for holes, were 0.5 eV too low on average. About a fifth of the library was added after this comparison: most of its magnets, ordered alloys and semimetals, every crystal of over 24 atoms, and those with Pr, Nd or a noble gas. Eleven electron barriers with those metals, seven of them Cr's, were then 0.77 eV off, or 0.43 without Cr on BN, which was 2.2 eV too low. Three more were stopped unfinished.", "properties": {"electron barrier": {"bar": "missed, with an error in a change of substrate of 0.63 eV, against a bar of 0.40 and 1.31 for predicting no change", "least_change_taken_as_resolved": "0.65 eV"}, "hole barrier": {"bar": "missed, with an error in a change of substrate of 0.80 eV, against a bar of 0.40 and 1.71 for predicting no change", "least_change_taken_as_resolved": "0.8 eV"}}, "failed": {"a barrier's change between two metals on one substrate": "an error of 0.44 eV, against a bar of 0.40 and 0.38 for predicting no change", "work of separation": "an error in a change of 1.04 J/m², against a bar of 0.45 and 0.54 for predicting no change"}}, "known_limit": "Against measurements of liquid metals on crystals with a gap, this method's works of separation did worse than predicting no change. They are those of ideal, clean faces, and can be many times the measured ones, above all on diamond, SiC and nitrides. Where our DFT code holds a lanthanide's 4f shell in the core, it uses pslibrary's PAW files with an added f projector. That projector was set by agreement with VASP, so a repeat in VASP isn't wholly independent.", "warnings": ["The 4f electrons of Gd are held in the core, as for a trivalent atom, by pslibrary's PAW files with an added f projector that was set by agreement with VASP.", "Only those faces of Zr₃Ge that have small cells were tried, so it may have one of lower energy.", "Nothing tests how far the two crystals would react in time, or whether this interface could be grown. Other faces, endings or oxygen contents can give very different values."], "substrate": {"formula": "GdScO3", "space_group": "Pnma", "lattice_lengths_A": [5.74, 7.91, 5.451], "face": "(100)", "cells_in_the_ending": 1, "outer_planes_before_relaxing": "O₂, GdO at 0.8 Å, Sc₂O at 1.2 Å, Gd at 1.5 Å", "on_the_relaxed_bare_face": "each element's outermost atom lies at a depth of 0.0 Å for O, 0.7 Å for Gd and 0.9 Å for Sc", "hse06_gap_eV": 6.28, "r2scan_rvv10_gap_without_spin_orbit_coupling_eV": 5.03, "spin_orbit_coupling_included": true, "bare_ionisation_energy_eV": 7.05, "bare_electron_affinity_eV": 0.76}, "film": {"formula": "Zr3Ge", "space_group": "P4_2/n", "lattice_lengths_A": [11.079, 11.079, 5.46], "face": "(110)", "cells_in_the_ending": 1, "outer_planes_before_relaxing": "Zr₄, Zr₄ at 0.5 Å, Zr₂ at 1.8 Å, Ge₂ at 2.3 Å", "on_the_relaxed_bare_face": "each element's outermost atom lies at a depth of 0.0 Å for Zr and 2.3 Å for Ge", "note": "The lattice lengths are the unstrained crystal's, and the bare levels the strained film's.", "bare_work_function_eV": 3.77}, "fit": "1 cell of Zr₃Ge(110) on 2 of GdScO₃(100), with [001] along [001], in 86.2 Å² and 204 atoms; the film is strained by +1.0% and −0.2% in the plane and −0.2% along its normal", "values": {"electron_barrier_eV": 1.69, "hole_barrier_eV": 4.59, "work_of_separation_J_per_m2": 2.37, "shortest_distance_across_A": 2.06, "interface_dipole_eV": 1.32}, "standard_errors": {}, "definitions": {"electron_barrier_eV": "The substrate's conduction edge less the Fermi level.", "hole_barrier_eV": "The Fermi level less the substrate's valence edge.", "work_of_separation_J_per_m2": "The energy to part the interface into two relaxed slabs, with the film still strained.", "shortest_distance_across_A": "The shortest distance between an atom of the substrate and one of the film.", "interface_dipole_eV": "How far joining raises the film's levels against the substrate's, from where a common vacuum level puts them."}, "search": ["the learned potential PET-MAD, with D3's dispersion, relaxed 30 placings of 3 pairs of endings, and has a work of separation of 2.56 J/m² for this one", "GdScO₃ ends, before relaxing and in one cell of its face, in O₂, GdO at 0.8 Å, Sc₂O at 1.2 Å, Gd at 1.5 Å", "Zr₃Ge ends, before relaxing and in one cell of its face, in Zr₄, Zr₄ at 0.5 Å, Zr₂ at 1.8 Å, Ge₂ at 2.3 Å", "the potential has no spin, and was given Y in place of Gd"], "other_endings": ["in the same DFT with Zr₃Ge ending in Zr₄, Zr₂Ge₂ at 0.5 Å, Ge₂ at 1.1 Å, Zr₂ at 1.6 Å, which ranks 0.28 J/m² behind: electron barrier 1.95 eV, hole barrier 4.33 eV, dipole +0.75 eV and work of separation 1.99 J/m², with a bare work function of 3.46 eV for Zr₃Ge and Zr–O nearest across (its joined cell's furthest atom, of O, moved 0.63 Å)", "in the same DFT with Zr₃Ge ending in Zr₂, Ge₂ at 0.5 Å, Zr₂Ge₂ at 1.2 Å, Zr₄ at 1.6 Å, which ranks 0.51 J/m² behind: electron barrier 2.10 eV, hole barrier 4.18 eV, dipole +0.78 eV and work of separation 1.86 J/m², with a bare work function of 3.65 eV for Zr₃Ge and Zr–O nearest across (its joined cell's furthest atom, of O, moved 0.51 Å)"], "bonding": "shortest distance across 2.06 Å (Zr–O, the film's atom first); contacts within 1.17 times their covalent radii and 0.7 Å of both atoms' shortest: Zr–O 10.4 per nm² at 2.06–2.48 Å, Zr–Gd 2.3 per nm² at 3.36–3.99 Å, Zr–Sc 1.2 per nm² at 3.64 Å", "structure": {"cell_A": [[5.451, 0.0, 0.0], [0.0, 15.819, 0.0], [0.0, 0.0, 48.0]], "symbols": "O O Gd O Sc Sc O Gd O O O O Gd O Sc Sc O Gd O O O O Gd O Sc Sc O Gd O O O O Gd O Sc Sc O Gd O O O O Gd O Sc Sc O Gd O O O O Gd O Sc Sc O Gd O O O O Gd O Sc Sc O Gd O O O O Gd O Sc Sc O Gd O O O O Gd O Sc Sc O Gd O O O O Gd O Sc Sc O Gd O O O O Gd O Sc Sc O Gd O O O O Gd O Sc Sc O Gd O O O O Gd O Sc Sc O Gd O O O O Gd O Sc Sc O Gd O O Zr Zr Ge Ge Zr Zr Ge Ge Zr Zr Zr Zr Zr Zr Zr Zr Ge Ge Zr Zr Ge Ge Zr Zr Zr Zr Zr Zr Zr Zr Zr Zr Zr Zr Ge Ge Zr Zr Ge Ge Zr Zr Zr Zr Zr Zr Zr Zr Ge Ge Zr Zr Ge Ge Zr Zr Zr Zr Zr Zr Zr Zr Zr Zr", "substrate_atoms": 140, "positions_from_the_learned_potential_A": [[3.46, 3.82, 6.76], [3.46, 0.14, 6.76], [2.82, 5.93, 7.44], [0.58, 1.98, 7.21], [5.28, 0.12, 7.61], [5.28, 3.84, 7.61], [4.93, 5.93, 7.78], [2.66, 1.98, 7.75], [1.58, 4.5, 8.7], [1.58, 7.36, 8.7], [4.43, 3.44, 9.35], [4.43, 0.51, 9.36], [0.15, 5.93, 10.03], [2.0, 1.98, 10.03], [2.69, 0.02, 10.38], [2.69, 3.94, 10.38], [3.4, 5.93, 10.62], [5.34, 1.98, 10.77], [1.07, 4.5, 11.53], [1.07, 7.37, 11.53], [3.77, 3.44, 12.13], [3.77, 0.51, 12.13], [2.63, 5.93, 12.88], [0.68, 1.98, 12.94], [0.0, 0.0, 13.24], [0.0, 3.95, 13.24], [4.77, 5.93, 13.54], [2.83, 1.98, 13.6], [1.68, 4.47, 14.35], [1.68, 7.4, 14.35], [4.41, 3.44, 15.0], [4.41, 0.51, 15.0], [0.1, 5.93, 15.75], [2.05, 1.98, 15.81], [2.73, 0.0, 16.11], [2.73, 3.95, 16.11], [3.41, 5.93, 16.41], [5.35, 1.98, 16.47], [1.04, 4.47, 17.22], [1.04, 7.4, 17.22], [3.77, 3.44, 17.87], [3.77, 0.51, 17.87], [2.63, 5.93, 18.62], [0.68, 1.98, 18.68], [0.0, 0.0, 18.98], [0.0, 3.95, 18.98], [4.77, 5.93, 19.28], [2.83, 1.98, 19.34], [1.68, 4.47, 20.09], [1.68, 7.4, 20.09], [4.43, 3.44, 20.77], [4.4, 0.54, 20.73], [0.13, 5.94, 21.44], [2.04, 2.0, 21.56], [2.73, 0.01, 21.8], [2.74, 3.97, 21.81], [3.47, 5.94, 22.13], [5.34, 1.96, 22.16], [1.12, 4.57, 23.02], [1.07, 7.33, 23.0], [3.8, 3.56, 23.65], [3.86, 0.62, 23.52], [2.72, 5.9, 24.24], [0.63, 2.03, 24.36], [5.45, 0.01, 24.67], [0.06, 3.98, 24.72], [4.7, 5.94, 25.43], [2.75, 1.96, 24.93], [1.97, 4.28, 25.88], [1.92, 7.44, 25.71], [3.46, 11.73, 6.76], [3.46, 8.05, 6.76], [2.82, 13.84, 7.44], [0.58, 9.89, 7.21], [5.28, 8.03, 7.61], [5.28, 11.75, 7.61], [4.93, 13.84, 7.78], [2.66, 9.89, 7.75], [1.58, 12.41, 8.7], [1.58, 15.27, 8.7], [4.43, 11.35, 9.35], [4.43, 8.42, 9.36], [0.15, 13.84, 10.03], [2.0, 9.89, 10.03], [2.69, 7.93, 10.38], [2.69, 11.85, 10.38], [3.4, 13.84, 10.62], [5.34, 9.89, 10.77], [1.07, 12.41, 11.53], [1.07, 15.28, 11.53], [3.77, 11.35, 12.13], [3.77, 8.42, 12.13], [2.63, 13.84, 12.88], [0.68, 9.89, 12.94], [0.0, 7.91, 13.24], [0.0, 11.86, 13.24], [4.77, 13.84, 13.54], [2.83, 9.89, 13.6], [1.68, 12.38, 14.35], [1.68, 15.31, 14.35], [4.41, 11.35, 15.0], [4.41, 8.42, 15.0], [0.1, 13.84, 15.75], [2.05, 9.89, 15.81], [2.73, 7.91, 16.11], [2.73, 11.86, 16.11], [3.41, 13.84, 16.41], [5.35, 9.89, 16.47], [1.04, 12.38, 17.22], [1.04, 15.31, 17.22], [3.77, 11.35, 17.87], [3.77, 8.42, 17.87], [2.63, 13.84, 18.62], [0.68, 9.89, 18.68], [0.0, 7.91, 18.98], [0.0, 11.86, 18.98], [4.77, 13.84, 19.28], [2.83, 9.89, 19.34], [1.68, 12.38, 20.09], [1.68, 15.31, 20.09], [4.39, 11.33, 20.72], [4.4, 8.42, 20.75], [0.09, 13.85, 21.43], [2.03, 9.88, 21.55], [2.73, 7.9, 21.82], [2.72, 11.86, 21.78], [3.42, 13.85, 22.14], [5.33, 9.88, 22.14], [1.02, 12.42, 22.91], [1.02, 15.28, 22.92], [3.78, 11.3, 23.53], [3.8, 8.35, 23.62], [2.52, 13.81, 24.19], [0.59, 9.86, 24.3], [0.05, 7.94, 24.75], [5.4, 11.86, 24.65], [4.62, 13.86, 25.02], [2.67, 9.91, 24.88], [1.8, 12.11, 25.48], [1.91, 15.59, 25.4], [1.17, 9.41, 41.24], [4.07, 1.5, 41.24], [5.3, 11.78, 40.98], [5.4, 3.87, 40.98], [2.6, 12.2, 40.41], [2.64, 4.29, 40.41], [2.53, 7.11, 40.41], [2.71, 15.02, 40.41], [5.3, 6.47, 40.0], [5.39, 14.38, 40.0], [3.98, 9.41, 39.83], [1.27, 1.5, 39.83], [1.31, 8.86, 38.27], [3.94, 0.95, 38.26], [0.08, 11.78, 38.18], [5.17, 3.87, 38.18], [2.85, 11.16, 37.81], [2.4, 3.25, 37.81], [2.77, 6.05, 37.79], [2.48, 13.96, 37.79], [0.09, 6.48, 37.17], [5.16, 14.39, 37.18], [4.17, 8.96, 36.62], [1.07, 1.05, 36.62], [4.03, 12.28, 35.45], [1.22, 4.37, 35.45], [1.44, 10.63, 35.36], [3.8, 2.72, 35.36], [3.81, 15.57, 34.98], [1.44, 7.66, 34.98], [1.22, 13.93, 34.89], [4.03, 6.02, 34.89], [1.08, 1.41, 33.69], [4.17, 9.32, 33.7], [5.15, 3.87, 33.18], [0.09, 11.78, 33.18], [2.47, 4.32, 32.57], [2.77, 12.23, 32.57], [2.42, 15.05, 32.53], [2.82, 7.14, 32.53], [5.2, 14.39, 32.15], [0.05, 6.48, 32.15], [3.94, 1.51, 32.08], [1.3, 9.42, 32.08], [1.28, 0.98, 30.43], [3.93, 8.85, 30.45], [5.41, 3.9, 30.34], [5.28, 11.78, 30.39], [2.78, 3.24, 29.94], [2.48, 11.16, 30.02], [2.92, 14.01, 29.96], [2.33, 6.08, 29.88], [0.21, 14.4, 29.43], [5.02, 6.49, 29.34], [4.17, 1.1, 28.51], [1.09, 9.01, 28.77], [3.73, 4.43, 27.48], [1.5, 12.23, 27.53], [1.13, 2.85, 27.71], [4.14, 10.58, 27.85], [3.48, 7.63, 27.35], [1.69, 15.55, 27.43], [0.9, 5.94, 27.08], [4.39, 13.78, 27.13]], "relaxed_positions_A": [[3.46, 3.82, 6.76], [3.46, 0.14, 6.76], [2.82, 5.93, 7.44], [0.58, 1.98, 7.21], [5.28, 0.12, 7.61], [5.28, 3.84, 7.61], [4.93, 5.93, 7.78], [2.66, 1.98, 7.75], [1.58, 4.5, 8.7], [1.58, 7.36, 8.7], [4.43, 3.44, 9.35], [4.43, 0.51, 9.36], [0.15, 5.93, 10.03], [2.0, 1.98, 10.03], [2.69, 0.02, 10.38], [2.69, 3.94, 10.38], [3.4, 5.93, 10.62], [5.34, 1.98, 10.77], [1.07, 4.5, 11.53], [1.07, 7.37, 11.53], [3.77, 3.44, 12.13], [3.77, 0.51, 12.13], [2.63, 5.93, 12.88], [0.68, 1.98, 12.94], [0.0, 0.0, 13.24], [0.0, 3.95, 13.24], [4.77, 5.93, 13.54], [2.83, 1.98, 13.6], [1.68, 4.47, 14.35], [1.68, 7.4, 14.35], [4.41, 3.44, 15.0], [4.41, 0.51, 15.0], [0.1, 5.93, 15.75], [2.05, 1.98, 15.81], [2.73, 0.0, 16.11], [2.73, 3.95, 16.11], [3.41, 5.93, 16.41], [5.35, 1.98, 16.47], [1.04, 4.47, 17.22], [1.04, 7.4, 17.22], [3.77, 3.44, 17.87], [3.77, 0.51, 17.87], [2.63, 5.93, 18.62], [0.68, 1.98, 18.68], [0.0, 0.0, 18.98], [0.0, 3.95, 18.98], [4.77, 5.93, 19.28], [2.83, 1.98, 19.34], [1.68, 4.47, 20.09], [1.68, 7.4, 20.09], [4.41, 3.45, 20.73], [4.4, 0.53, 20.71], [0.14, 5.95, 21.48], [2.07, 1.99, 21.59], [2.74, 0.02, 21.84], [2.75, 3.96, 21.85], [3.44, 5.93, 22.12], [5.34, 1.99, 22.22], [1.12, 4.54, 23.03], [1.05, 7.39, 22.99], [3.86, 3.54, 23.62], [3.87, 0.58, 23.54], [2.77, 5.91, 24.31], [0.65, 2.02, 24.43], [5.49, 0.01, 24.71], [0.1, 3.99, 24.78], [4.76, 5.94, 25.42], [2.81, 1.98, 25.03], [1.98, 4.23, 25.91], [1.93, 7.45, 25.73], [3.46, 11.73, 6.76], [3.46, 8.05, 6.76], [2.82, 13.84, 7.44], [0.58, 9.89, 7.21], [5.28, 8.03, 7.61], [5.28, 11.75, 7.61], [4.93, 13.84, 7.78], [2.66, 9.89, 7.75], [1.58, 12.41, 8.7], [1.58, 15.27, 8.7], [4.43, 11.35, 9.35], [4.43, 8.42, 9.36], [0.15, 13.84, 10.03], [2.0, 9.89, 10.03], [2.69, 7.93, 10.38], [2.69, 11.85, 10.38], [3.4, 13.84, 10.62], [5.34, 9.89, 10.77], [1.07, 12.41, 11.53], [1.07, 15.28, 11.53], [3.77, 11.35, 12.13], [3.77, 8.42, 12.13], [2.63, 13.84, 12.88], [0.68, 9.89, 12.94], [0.0, 7.91, 13.24], [0.0, 11.86, 13.24], [4.77, 13.84, 13.54], [2.83, 9.89, 13.6], [1.68, 12.38, 14.35], [1.68, 15.31, 14.35], [4.41, 11.35, 15.0], [4.41, 8.42, 15.0], [0.1, 13.84, 15.75], [2.05, 9.89, 15.81], [2.73, 7.91, 16.11], [2.73, 11.86, 16.11], [3.41, 13.84, 16.41], [5.35, 9.89, 16.47], [1.04, 12.38, 17.22], [1.04, 15.31, 17.22], [3.77, 11.35, 17.87], [3.77, 8.42, 17.87], [2.63, 13.84, 18.62], [0.68, 9.89, 18.68], [0.0, 7.91, 18.98], [0.0, 11.86, 18.98], [4.77, 13.84, 19.28], [2.83, 9.89, 19.34], [1.68, 12.38, 20.09], [1.68, 15.31, 20.09], [4.39, 11.33, 20.7], [4.39, 8.4, 20.72], [0.11, 13.85, 21.46], [2.06, 9.88, 21.58], [2.73, 7.9, 21.86], [2.73, 11.85, 21.82], [3.4, 13.85, 22.12], [5.33, 9.84, 22.2], [1.04, 12.39, 22.93], [1.04, 15.31, 22.94], [3.8, 11.33, 23.53], [3.81, 8.32, 23.61], [2.56, 13.81, 24.25], [0.58, 9.86, 24.37], [0.06, 7.95, 24.85], [5.44, 11.84, 24.69], [4.7, 13.86, 25.05], [2.7, 9.89, 24.94], [1.83, 12.11, 25.55], [1.93, 15.6, 25.48], [1.15, 9.41, 41.32], [4.04, 1.5, 41.32], [5.27, 11.78, 41.07], [5.37, 3.86, 41.07], [2.58, 12.2, 40.49], [2.61, 4.29, 40.49], [2.51, 7.11, 40.49], [2.68, 15.02, 40.49], [5.28, 6.46, 40.08], [5.36, 14.37, 40.08], [3.95, 9.41, 39.91], [1.24, 1.5, 39.91], [1.29, 8.86, 38.35], [3.91, 0.95, 38.35], [0.06, 11.78, 38.26], [5.14, 3.87, 38.26], [2.83, 11.15, 37.89], [2.37, 3.24, 37.89], [2.74, 6.04, 37.87], [2.45, 13.96, 37.87], [0.06, 6.47, 37.26], [5.13, 14.38, 37.26], [4.15, 8.96, 36.7], [1.05, 1.04, 36.7], [4.0, 12.28, 35.53], [1.2, 4.37, 35.53], [1.41, 10.63, 35.44], [3.78, 2.72, 35.44], [3.78, 15.57, 35.06], [1.42, 7.66, 35.06], [1.19, 13.92, 34.97], [4.0, 6.01, 34.97], [1.05, 1.4, 33.78], [4.14, 9.32, 33.78], [5.13, 3.87, 33.26], [0.07, 11.78, 33.26], [2.45, 4.32, 32.65], [2.75, 12.23, 32.65], [2.4, 15.04, 32.61], [2.8, 7.13, 32.61], [5.17, 14.39, 32.23], [0.02, 6.48, 32.23], [3.92, 1.5, 32.16], [1.28, 9.41, 32.16], [1.25, 0.98, 30.52], [3.9, 8.87, 30.53], [5.4, 3.89, 30.42], [5.22, 11.77, 30.46], [2.75, 3.25, 30.02], [2.43, 11.17, 30.09], [2.88, 14.02, 30.04], [2.34, 6.09, 29.97], [0.17, 14.38, 29.5], [5.03, 6.49, 29.44], [4.13, 1.1, 28.68], [1.05, 8.98, 28.87], [3.69, 4.42, 27.56], [1.5, 12.25, 27.6], [1.06, 2.87, 27.77], [4.16, 10.64, 27.88], [3.46, 7.64, 27.46], [1.69, 15.5, 27.53], [0.87, 5.95, 27.16], [4.4, 13.73, 27.16]], "largest_force_eV_per_A": 0.05}, "run_times": ["structure search with the learned potential PET-MAD and D3 (204 atoms): 518 s on 16 vCPUs (AMD EPYC).", "r²SCAN+rVV10 potentials and edges of a bulk crystal in our DFT code (20 atoms): 10 s on 16 vCPUs (AMD EPYC).", "HSE06 band edges of a bulk crystal in our DFT code (20 atoms): 62 s on 60 vCPUs (AMD EPYC).", "r²SCAN+rVV10 relaxation of a slab in our DFT code, 9 runs (140 to 204 atoms): 678 to 19,485 s each on 16 vCPUs (AMD EPYC, Intel Xeon).", "r²SCAN+rVV10 single point of a slab in our DFT code, 3 runs (204 atoms): 1,191 to 1,812 s each on 60 vCPUs (Intel Xeon).", "r²SCAN+rVV10 single point of a slab in our DFT code (140 atoms): 527 s on 16 vCPUs (Intel Xeon).", "r²SCAN+rVV10 relaxation of a slab in our DFT code, 3 runs (64 atoms): 126 to 194 s each on 16 vCPUs (AMD EPYC, Intel Xeon).", "r²SCAN+rVV10 single point of a slab in our DFT code, 3 runs (64 atoms): 60 to 103 s each on 16 vCPUs (AMD EPYC, Intel Xeon)."]}